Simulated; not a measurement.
{"formula": "K3Ta2BS11", "space_group": "Cc", "property": "orbital make-up of the electronic states", "method": {"name": "r²SCAN+rVV10, with Löwdin's projections of the states", "program": "our DFT code", "known_error": "In our tests on 61 crystals, our DFT code and VASP agreed within 0.05 eV on a centre and 1 point on a share nine times in ten, but another choice of orbitals often changes a share by 10 to 60% of itself, and typically moves a centre by 0.1 eV, or by 0.3 for an early metal's d and 0.7 for a metal's p."}, "notes": ["Our DFT code projects the states on free atoms' orbitals, made orthogonal by Löwdin's method, and our own script averages over energy, so counts and shares are approximate.", "A shell's centre is the mean energy of the middle 80% of its filled states, over all its element's atoms, and its marks are the means around their 10% and 90% points. Its count includes its share of the bonds, so a formally empty shell has one too.", "Energies are from the valence-band top, and states are counted down to −17 eV. A shell may have gaps between its marks, so its centre is a mean and needn't be a level. Weight in a distant band can pull a mark far out, and the centre too.", "The shares of the highest filled and the lowest empty state are means over any states that are degenerate with them. Those within 0.3 eV can differ, since a flatter band nearby can outweigh that state.", "The rest of the states lies in shells that aren't named, such as most elements' outer s, or in no orbital, as between the atoms. Most metals' empty p shells aren't projected on, so their neighbours' counts and shares take in part of that weight.", "These states are calculated without spin–orbit coupling, which would split Ta 5d.", "The remaining notes are on the crystal's structure and ground state.", "The gap in r²SCAN+rVV10 is typically 20 to 30% too narrow, by our tests."], "values": {"filled_shells": {"K 3p": {"electrons_per_atom": 6.0, "centre_eV": -12.94, "lower_mark_eV": -13.2, "upper_mark_eV": -12.6}, "Ta 5d": {"electrons_per_atom": 3.7, "centre_eV": null, "lower_mark_eV": null, "upper_mark_eV": -1.2}, "B 2p": {"electrons_per_atom": 2.3, "centre_eV": null, "lower_mark_eV": null, "upper_mark_eV": -2.3}, "S 3p": {"electrons_per_atom": 4.5, "centre_eV": -2.52, "lower_mark_eV": -5.6, "upper_mark_eV": -0.4}}, "shares_within_0.3_eV_of_the_valence_band_top_percent": {"S 3p": 94, "Ta 5d": 3, "the rest": 3}, "shares_within_0.3_eV_of_the_conduction_band_bottom_percent": {"S 3p": 43, "Ta 5d": 38, "B 2p": 6, "the rest": 13}, "shares_of_the_highest_filled_state_percent": {"S 3p": 96, "Ta 5d": 2, "the rest": 2}, "shares_of_the_lowest_empty_state_percent": {"S 3p": 44, "Ta 5d": 32, "B 2p": 9, "the rest": 15}}, "structure": {"cell": {"a": 14.075, "b": 12.497, "c": 9.463, "beta": 99.74}, "sites": [["K", "4a", 0, 0.0644, 0], ["K", "4a", 0.1233, 0.4097, 0.7427], ["K", "4a", 0.2636, 0.0804, 0.691], ["Ta", "4a", 0.1952, 0.2296, 0.2684], ["Ta", "4a", 0.3891, 0.2885, 0.0927], ["B", "4a", 0.479, 0.1757, 0.9058], ["S", "4a", 0.0395, 0.1637, 0.6842], ["S", "4a", 0.0938, 0.2976, 0.0534], ["S", "4a", 0.1018, 0.3617, 0.3966], ["S", "4a", 0.1294, 0.0808, 0.3343], ["S", "4a", 0.2057, 0.1981, 0.0147], ["S", "4a", 0.3026, 0.4094, 0.2326], ["S", "4a", 0.3013, 0.4529, 0.021], ["S", "4a", 0.3277, 0.2568, 0.4733], ["S", "4a", 0.3674, 0.167, 0.3082], ["S", "4a", 0.4085, 0.2905, 0.8345], ["S", "4a", 0.416, 0.0954, 0.0266]], "relaxed_in": "r²SCAN+rVV10", "starting_structure": "a guess, made by putting other elements into another crystal's structure, and relaxing or resizing it with learned potentials"}, "ground_state": {"method": "r²SCAN+rVV10", "program": "our DFT code", "energy_above_hull_meV_per_atom": 7, "magnetic_order": "none"}, "notes_on_the_results": {"notes": ["Part of Ta 5d lies far down, among the s bands, which pull its lower mark down to −10.2 eV, and can pull its centre too, which comes out at −3.28 eV, so neither is given as a value.", "Part of B 2p lies far down, among the s bands, which pull its lower mark down to −12.4 eV, and can pull its centre too, which comes out at −6.35 eV, so neither is given as a value.", "The highest energy at which K 3p holds most of the states is −12.57 eV, and the next band begins 0.15 eV above that."]}, "run_times": {"this_property": ["Our DFT code, r²SCAN+rVV10 single point with density of states (34 atoms, 3×3×3 k-mesh, 6×6×6 k-mesh for the density of states): 7.0 min on 16 vCPUs (Intel Xeon)."]}}